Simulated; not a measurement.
{"property": "nucleation of a metal on a surface: a small cluster, flat against heaped", "metal": "Pt", "atoms": 6, "substrate": "TiN(111), with a full layer of O in the places of the next N", "series": ["Pt clusters on TiN(111), with a full layer of O in the places of the next N, by the number of atoms", "Clusters of 6 atoms on TiN(111), with a full layer of O in the places of the next N, by the metal", "Clusters of 6 Pt atoms, by the substrate"], "slab": "The slab was cut from the bulk crystal, with 7 atomic layers, of which 4 are Ti. The lowest 3 are held at the bulk's places. A held layer of O covers its back. Its cell has 108 atoms. The full, ordered layer is an idealised ending.", "method": "Plane-wave PAW DFT, with a dipole correction, a 3×3 k-mesh and 0.15 eV of Gaussian smearing, from which the energies are extrapolated to none. r²SCAN+rVV10 (cutoff 570 eV) chose the structures. RPBE (510 eV) and PBEsol (510 eV) relaxed those again wherever they give a value, with no wider search. All are on r²SCAN+rVV10's lattice. In the DFT code each final energy had a search for lower electronic states with collinear spins, which doesn't try every magnetic order. There is no spin–orbit, zero-point or thermal term, and no vibrations were calculated. The free atom is in each method's lowest state, which needn't be the real atom's.", "search": "The learned potentials PET-MAD-S v1.6.0 and PET-OMat-S v1.0.0 (with D3) and a third one relaxed 490 random, grown and altered starts, and any that split or came within 4.3 Å of its periodic image was dropped. r²SCAN+rVV10 at 450 eV on a 2×2 k-mesh shifted off Γ began to relax 23 of their low structures, and went on with 7, of which 4 had the full settings. A potential also chose some of the relaxations' steps, but every structure here ends on DFT's own forces (at most 0.06 eV/Å, or 0.08 in the other relaxed methods).", "definitions": "A cluster is heaped if an atom sits on top of others, or stands over 1.2 Å above one and clearly further from the slab, so an upright one counts. Any other is called flat, and can be tilted, puckered or even three-dimensional. Either may be a saddle. One under which a bond of the slab has parted counts apart, as reacted. Reactions, alloying and defects weren't searched for. But for their difference, the energies are of the lower of flat and heaped, and a positive binding is a gain.", "known_errors": "This method missed our own marks against measurements. In r²SCAN+rVV10, dimers' binding on metals had a median error of 47% (0.09 eV; always guessing the measured median gives 34%), too strong in 6 of 14, with the right sign in 10 of 11 changes over 0.1 eV. Lone atoms' binding, nearly all on metals, had a median error of 26% (0.53 eV; always guessing the measured median gives 15%), too strong in 21 of 26, with the right sign in 48 of 62 changes over 0.1 eV. Whether the flat cluster of six is the lower gave the observed wetting in 50 of 59 pairs, and wrongly said 'wets' in 9 and 'does not wet' in 0, while guessing that metals alone are wetted gets 50. No nitride, silica or passivated face was among these. A search of twice the effort from another seed, on 25 random pairs of this sort, ended over 0.1 eV lower for 8 of 129 structures and as much higher for 1 (by at most 1.2 eV, or 11% of that one's binding against free atoms). It found 6 forms that the first hadn't, and missed 3. With a denser mesh (and a metal one layer thicker) or a wider sheet, the binding per atom of 12 clusters of four against free atoms moved by at most 0.09 eV (2%). Heaped less flat moved by at most 0.11 eV (10% of its mean size), but for one case whose new search missed the lowest heap, by 2.0 eV.", "doubts": ["Some of these results are doubtful; see the notes after them."], "energies_eV": {"binding per atom, against lone adatoms": {"r²SCAN+rVV10": 2.12, "PBEsol": 2.17}, "binding of the last atom, against a lone adatom": {"r²SCAN+rVV10": 3.05, "PBEsol": 3.09}, "energy per atom over the bulk metal": {"r²SCAN+rVV10": 2.19, "RPBE": 1.69, "PBEsol": 2.22}, "binding per atom, against free atoms": {"r²SCAN+rVV10": 3.92, "RPBE": 3.14, "PBEsol": 4.2}, "binding against two clusters, of 4 and 2 atoms": {"r²SCAN+rVV10": 3.57, "RPBE": 3.83, "PBEsol": 3.9}, "binding against two clusters, of 3 and 3 atoms": {"r²SCAN+rVV10": 3.21, "RPBE": 3.28, "PBEsol": 3.27}}, "agreement_on_the_sign": {"binding per atom, against lone adatoms": "all 2 methods agree"}, "forms_not_found": {"flat": "Of the flat structures that r²SCAN+rVV10 followed, 1 reacted with the surface, 6 became heaped and 2 came too near its periodic image."}, "reacted_over_the_lowest_intact_in_r²SCAN+rVV10_eV": -1.82, "structures_in_r²SCAN+rVV10": {"surface_cell_ang": [[10.35, 0.0], [-5.17, 8.96]], "heaped": {"shape": "planar", "raised_atoms": 3, "distances_between_neighbours_ang": [2.39, 2.39, 2.4, 2.43, 2.43, 2.54, 2.54], "each_atom's_nearest_in_the_slab_ang": ["O 2.06", "O 4.26", "O 4.09", "O 2.05", "O 4.09", "O 2.05"], "heights_over_the_clean_slab's_highest_atom_but_H_ang": [1.83, 3.91, 3.9, 1.84, 3.9, 1.83], "largest_move_of_a_slab_atom_but_H_ang": 0.22, "bader_charge_e": 0.43, "atoms'_Hirshfeld_moments_muB": [0.1, 0.5, 0.5, 0.1, 0.5, 0.1], "moment_of_the_cell_muB": 1.8, "work_function_eV": 4.96, "binding_within_the_cluster_lifted_off_and_frozen_eV": 19.29, "binding_of_that_frozen_cluster_to_the_slab_eV": 4.2, "distance_to_its_periodic_image_ang": 6.0, "atoms_from_its_middle_ang": ["Pt -2.50 -0.74 -1.04", "Pt 0.29 -0.50 1.04", "Pt -1.75 -1.75 1.03", "Pt -0.31 0.54 -1.03", "Pt 2.39 0.64 1.03", "Pt 1.89 1.80 -1.04"], "nearest_slab_atoms_ang": ["O -0.78 1.35 -2.86", "O 1.83 2.86 -2.80", "O -3.39 -0.15 -2.80", "Ti -2.43 -1.69 -3.57", "Ti 2.68 1.26 -3.58", "O -0.64 -1.82 -2.90", "O 1.89 -0.36 -2.90", "Ti 0.12 -0.21 -3.76", "O -3.33 -3.22 -2.85", "O 4.46 1.27 -2.85"]}, "reacted": {"shape": "planar", "distances_between_neighbours_ang": [2.51, 2.51, 2.51, 2.56, 2.56, 2.56, 2.66, 2.66, 2.66], "each_atom's_nearest_in_the_slab_ang": ["Ti 2.82, O 3.09", "Ti 2.36", "Ti 2.83, O 3.09", "Ti 2.83, O 3.09", "Ti 2.36", "Ti 2.36"], "heights_over_the_clean_slab's_highest_atom_but_H_ang": [2.78, 2.95, 2.78, 2.78, 2.95, 2.95], "slab_bonds_parted": {"N–Ti": 9, "Ti–Ti": 9}, "largest_move_of_a_slab_atom_but_H_ang": 1.7, "bader_charge_e": -1.55, "atoms'_Hirshfeld_moments_muB": [0.5, 0.2, 0.5, 0.5, 0.2, 0.2], "moment_of_the_cell_muB": 2.0, "work_function_eV": 4.81, "distance_to_its_periodic_image_ang": 5.8, "atoms_from_its_middle_ang": ["Pt 1.01 -1.16 -0.09", "Pt -0.91 -2.78 0.09", "Pt -1.51 -0.29 -0.09", "Pt 0.50 1.45 -0.08", "Pt 2.86 0.60 0.08", "Pt -1.95 2.18 0.09"], "nearest_slab_atoms_ang": ["Ti 2.50 1.43 -2.10", "Ti -2.48 1.45 -2.10", "Ti -0.01 -2.87 -2.10", "O -0.83 1.49 -2.88", "O -0.87 -1.46 -2.88", "O 1.71 -0.02 -2.88", "O -0.85 -4.45 -2.76", "O -3.43 2.97 -2.76", "O 4.28 1.49 -2.76", "O 1.76 -3.00 -2.79", "O -3.47 -0.02 -2.79", "O 1.72 3.02 -2.79"]}}, "lone_adatom": {"binding_against_the_free_atom_eV": {"r²SCAN+rVV10": 1.79, "PBEsol": 2.03}, "in_r²SCAN+rVV10": {"each_atom's_nearest_in_the_slab_ang": ["O 1.94"], "heights_over_the_clean_slab's_highest_atom_but_H_ang": [1.72], "largest_move_of_a_slab_atom_but_H_ang": 0.29, "bader_charge_e": 0.16, "atoms'_Hirshfeld_moments_muB": [0.0], "moment_of_the_cell_muB": 0.0, "work_function_eV": 4.93}}, "free_atom's_unpaired_electrons": {"r²SCAN+rVV10": 2.0, "RPBE": 2.0, "PBEsol": 2.0}, "bulk_metal_cohesive_energy_eV": {"r²SCAN+rVV10": 6.11, "RPBE": 4.83, "PBEsol": 6.41}, "clean_slab_in_r²SCAN+rVV10": {"work_function_eV": 5.64}, "other_runs": "Those of the lone adatom, the clean slab and the other references are in this pair's record of two atoms, and each smaller cluster's in its own.", "notes_on_the_results": {"doubts": ["With 4 and 6 Pt a learned potential gave a lower structure that came too near its periodic image, such as an endless chain, so a larger cell may hold a lower and longer shape.", "With 1, 2, 3, 4, 5 and 6 Pt a reacted structure lies lower in r²SCAN+rVV10, so the intact ones that the energies use are only metastable.", "The program questioned the state or energy of the free atom in PBEsol (fractionally_occupied_shell)."]}, "run_times": ["relaxations with a learned potential, and not DFT, 4 runs (114 atoms): 2 to 29 s each on one shared H100.", "search for a cluster's structures on the learned potential PET-MAD-S v1.6.0 (114 atoms): 775 s on 8 vCPUs (AMD EPYC).", "search for a cluster's structures on the learned potential PET-OMat-S v1.0.0 (114 atoms): 545 s on 8 vCPUs (AMD EPYC).", "r²SCAN+rVV10 points of a first look at a cluster, in the DFT code, 7 runs (114 atoms): 80 to 216 s each on 8 vCPUs (AMD EPYC, Intel Xeon).", "r²SCAN+rVV10 points of a first look at a cluster (first steps chosen on PET-OMat-S v1.0.0, corrected to them), in the DFT code, 10 runs (114 atoms): 104 to 192 s each on 8 vCPUs (AMD EPYC, AMD EPYC 9755).", "r²SCAN+rVV10 points of a first look at a cluster (first steps chosen on PET-MAD-S v1.6.0, corrected to them), in the DFT code, 6 runs (114 atoms): 136 to 215 s each on 8 vCPUs (AMD EPYC, Intel Xeon).", "r²SCAN+rVV10 points that relax a cluster (first steps chosen on PET-OMat-S v1.0.0, corrected to them), in the DFT code, 2 runs (114 atoms): 125 to 601 s each on 8 vCPUs (AMD EPYC, Intel Xeon).", "r²SCAN+rVV10 points that relax a cluster, with the search for lower states (first steps chosen on PET-OMat-S v1.0.0, corrected to them), in the DFT code, 3 runs (114 atoms): 2,104 to 5,538 s each on 32 vCPUs (Intel Xeon).", "r²SCAN+rVV10 points that relax a cluster, with the search for lower states, in the DFT code, 2 runs (114 atoms): 1,483 to 1,657 s each on 32 vCPUs (AMD EPYC 9755).", "r²SCAN+rVV10 points that relax a cluster (first steps chosen on PET-MAD-S v1.6.0, corrected to them), in the DFT code (114 atoms): 1,212 s on 8 vCPUs (AMD EPYC 9755).", "RPBE points that relax a cluster, with the search for lower states (first steps chosen on PET-OMat-S v1.0.0, corrected to them), in the DFT code (114 atoms): 1,735 s on 32 vCPUs (AMD EPYC 9755).", "RPBE points that relax a cluster, with the search for lower states, in the DFT code (114 atoms): 745 s on 32 vCPUs (AMD EPYC 9755).", "PBEsol points that relax a cluster, with the search for lower states (first steps chosen on PET-OMat-S v1.0.0, corrected to them), in the DFT code (114 atoms): 871 s on 32 vCPUs (AMD EPYC 9755).", "r²SCAN+rVV10 single points of a cluster lifted off its slab, with the search for lower states, in the DFT code (6 atoms): 567 s on 8 vCPUs (AMD EPYC 9755)."]}